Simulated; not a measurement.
{"material": "amorphous Si₆₀Y₂₄Al₁₆ oxide", "family": "silicate, aluminate and oxynitride glasses", "design": {"Al": 16, "Mg": 0, "Sr": 0, "La": 0, "Y": 24, "Sc": 0, "Ta": 0, "Ti": 0, "nitrogen": 0}, "nominal_atomic_percent": {"Si": 21.43, "Y": 8.57, "Al": 5.71, "O": 64.29}, "method": "One small cell of this glass, which a learned potential quenched from the melt. r²SCAN in the DFT code relaxed the atoms without spin, in a cell whose volume the potential had set, and HSE06 was run on the result. A gap lies between a cell's highest filled and lowest empty levels at Γ, so tail and defect states count. The formation energy is from the elements' crystals and O₂ and N₂ molecules, with no correction. The quench is many orders of magnitude faster than any real melt's, and the glass has no hydrogen or pores, so a deposited film may be denser or lighter. This composition may crystallise or unmix when it is really melted.", "check_against_measurements": "None of these values has been checked against measurements.", "atoms_in_the_cell": {"Al": 5, "O": 52, "Si": 17, "Y": 7}, "shows_crystalline_order": false, "formation_energy_ev_per_atom": -3.142, "r2scan_gap_ev": 4.818, "hse06_gap_ev": 5.947, "relaxation": {"converged": true, "steps": 7, "energy_change_ev": -0.112, "largest_force_left_ev_per_angstrom": 0.025}, "structure_from_the_learned_potential": {"cubic_cell_side_angstrom": 10.422, "positions_angstrom": {"Al": [[6.287, 2.076, 1.594], [9.978, 3.51, 0.757], [1.35, 10.111, 9.299], [10.338, 6.658, 2.226], [7.162, 8.262, 5.007]], "O": [[0.547, 2.181, 1.222], [9.109, 0.931, 9.655], [2.323, 6.785, 5.164], [3.633, 1.886, 4.351], [0.285, 8.201, 3.01], [3.785, 9.719, 4.028], [5.13, 4.462, 7.874], [7.053, 7.332, 0.87], [7.359, 1.71, 2.922], [0.13, 5.129, 4.778], [2.286, 0.662, 2.416], [8.832, 6.184, 3.266], [3.617, 8.717, 6.787], [1.878, 1.322, 8.985], [10.071, 4.629, 2.097], [8.564, 9.103, 4.333], [10.061, 4.167, 9.55], [2.256, 1.557, 6.493], [8.003, 2.836, 8.421], [2.573, 3.805, 8.078], [8.032, 1.687, 5.484], [5.881, 3.819, 1.431], [0.631, 9.853, 5.115], [9.837, 2.814, 3.913], [8.144, 6.602, 8.872], [5.988, 7.454, 3.93], [5.009, 0.849, 1.93], [7.574, 7.076, 6.272], [3.822, 4.58, 10.238], [3.44, 6.432, 8.337], [8.188, 8.996, 9.771], [4.959, 8.593, 9.138], [4.025, 8.983, 1.673], [10.247, 0.344, 2.926], [8.675, 4.789, 7.142], [1.662, 6.107, 2.805], [10.139, 7.018, 7.123], [7.889, 4.051, 4.133], [8.287, 2.98, 0.675], [6.36, 9.797, 5.584], [5.166, 4.114, 4.582], [10.402, 9.652, 8.221], [5.851, 1.588, 6.734], [7.946, 10.397, 7.532], [3.539, 3.607, 2.369], [9.702, 7.034, 0.62], [0.822, 9.988, 0.498], [0.183, 2.843, 7.391], [6.593, 1.26, 10.394], [4.585, 5.997, 1.979], [2.262, 8.699, 8.824], [2.406, 4.109, 4.579]], "Si": [[4.385, 4.519, 1.318], [3.819, 3.449, 3.993], [1.639, 5.562, 4.345], [0.815, 0.671, 1.62], [3.694, 8.071, 8.311], [10.063, 9.374, 3.858], [3.784, 10.384, 2.525], [9.46, 4.642, 3.663], [8.252, 2.394, 4.025], [8.941, 10.034, 8.742], [3.758, 4.831, 8.61], [9.436, 3.705, 8.155], [8.658, 6.477, 7.31], [7.096, 0.61, 6.329], [1.759, 2.41, 7.805], [8.35, 7.395, 10.276], [7.938, 2.021, 9.863]], "Y": [[3.762, 7.515, 3.408], [5.88, 9.319, 0.419], [6.446, 3.777, 6.451], [1.291, 1.618, 4.507], [6.741, 5.878, 2.652], [4.161, 0.308, 5.923], [1.27, 8.295, 6.615]]}}, "structure_relaxed_by_dft": {"cubic_cell_side_angstrom": 10.422, "positions_angstrom": {"Al": [[6.262, 2.076, 1.601], [10.007, 3.505, 0.752], [1.351, 10.092, 9.307], [10.389, 6.696, 2.198], [7.183, 8.261, 5.0]], "O": [[0.584, 2.172, 1.189], [9.13, 0.942, 9.652], [2.298, 6.783, 5.166], [3.611, 1.87, 4.369], [0.352, 8.221, 2.998], [3.792, 9.698, 4.017], [5.099, 4.416, 7.962], [7.077, 7.37, 0.832], [7.336, 1.719, 2.935], [0.111, 5.134, 4.768], [2.277, 0.655, 2.434], [8.877, 6.234, 3.23], [3.644, 8.68, 6.78], [1.861, 1.311, 9.007], [10.101, 4.634, 2.081], [8.617, 9.072, 4.356], [10.074, 4.16, 9.541], [2.248, 1.552, 6.507], [7.982, 2.851, 8.457], [2.536, 3.793, 8.105], [7.978, 1.763, 5.478], [5.858, 3.811, 1.434], [0.669, 9.876, 5.085], [9.825, 2.818, 3.907], [8.165, 6.59, 8.863], [6.016, 7.471, 3.897], [4.987, 0.85, 1.931], [7.544, 7.047, 6.261], [3.755, 4.575, 10.291], [3.445, 6.416, 8.354], [8.215, 9.001, 9.718], [4.949, 8.602, 9.134], [3.988, 8.995, 1.648], [10.219, 0.344, 2.892], [8.676, 4.777, 7.132], [1.686, 6.081, 2.81], [10.105, 7.032, 7.062], [7.884, 4.101, 4.038], [8.315, 2.959, 0.705], [6.375, 9.812, 5.563], [5.145, 4.063, 4.687], [0.003, 9.673, 8.194], [5.834, 1.564, 6.767], [7.986, 0.0, 7.488], [3.546, 3.618, 2.432], [9.724, 7.06, 0.601], [0.848, 9.954, 0.515], [0.158, 2.815, 7.397], [6.6, 1.254, 10.408], [4.604, 5.988, 2.001], [2.266, 8.691, 8.8], [2.406, 4.114, 4.629]], "Si": [[4.366, 4.514, 1.357], [3.808, 3.439, 4.048], [1.623, 5.551, 4.357], [0.819, 0.664, 1.612], [3.692, 8.053, 8.308], [10.101, 9.382, 3.836], [3.772, 10.379, 2.525], [9.458, 4.677, 3.624], [8.235, 2.439, 4.006], [8.966, 10.058, 8.716], [3.709, 4.811, 8.662], [9.426, 3.697, 8.16], [8.644, 6.469, 7.296], [7.095, 0.634, 6.313], [1.732, 2.389, 7.822], [8.383, 7.415, 10.246], [7.947, 2.015, 9.891]], "Y": [[3.74, 7.503, 3.394], [5.859, 9.304, 0.415], [6.391, 3.777, 6.522], [1.291, 1.629, 4.512], [6.778, 5.908, 2.599], [4.164, 0.273, 5.929], [1.261, 8.287, 6.601]]}}, "run_times": ["a learned potential's quench at 7 K/ps in LAMMPS, 4 melts to a run, 4 runs (398 to 403 atoms): 4,200 to 4,607 s each on 4 vCPUs (AMD EPYC).", "a learned potential's quench of 6 small cells in LAMMPS (81 atoms): 206 s on 4 vCPUs (AMD EPYC).", "r²SCAN relaxation, 6 runs (79 to 81 atoms): 22 to 106 s each on 16 vCPUs (AMD EPYC, Intel Xeon).", "r²SCAN single point, 6 runs (79 to 81 atoms): 7 to 28 s each on 16 vCPUs (AMD EPYC, Intel Xeon).", "HSE06 single point, 6 runs (79 to 81 atoms): 11 to 51 s each on 16 vCPUs (AMD EPYC, Intel Xeon)."]}